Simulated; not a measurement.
{"reaction": "Hf(CH3)2Cp2 + Si(OH)(CH3)(OSiH3)2 → Hf(OSi(CH3)(OSiH3)2)(CH3)2Cp + CpH", "site": "Si(OH)(CH3)(OSiH3)2 stands for a silanol beside a methyl. The surface is a low-k SiOCH.", "what": "Exchange. It breaks Hf–C and H–O, and makes Hf–O and H–C.", "abbreviations": {"CpH": "cyclopentadiene, C5H6", "Cp": "cyclopentadienyl, C5H5"}, "about": "In area-selective deposition, unwanted growth often starts at a few sites or flaws of the surface that should stay bare. This is one first reaction at such a site, of a precursor, a fragment of one, an inhibitor, a co-reactant or a by-product. The second reactant is a small molecule that stands for one site of a surface, and its other groups only cap the bonds that would go on into the solid. It's free in the gas, so it lacks the solid's stiffness, crowding and neighbouring sites, and a cap that bends round and binds can set a value or a trend. Each molecule is taken as a monomer, though some dimerise, as many of Al's do. The entropies and rates are those of two free molecules, so they don't give a chance of sticking to a surface. The reaction was listed by rule, so the same pair may react faster in another way, and its molecules may never have been made. A complex may be held by a cap, and needn't be the lowest. Formulas show which atoms were joined at the start, and no multiple bonds.", "method": {"program": "PySCF 2.15.1, in Gaussian basis sets with density fitting. Elements beyond Kr have scalar-relativistic core potentials, and lighter ones no relativity.", "search": "The learned potential OrbMol-v2 searched each molecule's shapes, conformers and spins. It sought the path from random guesses with the bonds half made, and by drawing the free molecules together, and followed each saddle down on both sides. Isomers of one complex are taken to interconvert freely.", "structures": "The lowest few forms of each molecule and the lowest path's saddles were relaxed in ωB97X-D3(BJ), in def2-TZVP with def2-SVP on C and H. So were that path's intermediates, and the reactants' complex and the deepest one where the potential binds them by over 34 kJ/mol, in one whole spin. That functional also gave the harmonic vibrations (by finite differences), the dipoles, the Mayer bond orders and the Hirshfeld charges, whose free atoms are spherical, spin-restricted Hartree–Fock ones.", "energies": "Single points on those structures in def2-TZVPD, with no counterpoise correction. ωB97M-V is the main method, and each molecule has the spin that is lowest in it. Open shells are unrestricted, and so is a singlet saddle, pair's complex or molecule with a partly filled d shell, where ωB97X-D3(BJ) finds that lower. Those states were tested for stability only in that functional, from which the others start. The d⁰ molecules of Cr, Ru and Os were tested too, unless a doubt says otherwise, but are taken as open shells only where all four functionals prefer that by 8 kJ/mol or more, since exact exchange favours it. Other singlet molecules are restricted and untested. r²SCAN has no exact exchange, and usually puts barriers too low. Spin–orbit coupling is left out, but for the levels of free O, OH and halogen atoms, which are from separate first-order PBE0 runs in our DFT code.", "thermal_terms": "Ideal gases at 1 bar, of rigid rotors with unscaled harmonic vibrations, each in one conformer. The entropy of modes under about 100 cm⁻¹ is damped by Grimme's formula. All the methods share these terms.", "rates": "Transition-state theory from the free reactants over each saddle, with Eckart's tunnelling. That is in series with their meeting, as hard spheres 5 Å across, and with the products' parting, by detailed balance with such a meeting (or for a single product, with its falling apart at kT/h). They're forward rates, in the limit of high pressure, with any complex in a steady state. An error of 10 kJ/mol changes one eightfold at 300 °C. The shared entropies' error can be tenfold too, and isn't in the spread."}, "known_errors": ["Against measurements on small molecules, ωB97M-V missed three of our five marks. Its reaction enthalpies are off by 7 kJ/mol on average (8%) in 27 cases with no transition metal, which passed, and by 20 (24%) in 14 with one, which missed. Its 16 rates of abstraction are off threefold on average, which passed. Its 12 other rates are off twentyfold, and their changes between like cases by 106%, which missed. The worst are its only two of transition metals: Ti(NMe2)4 with NH3 is ten million times too slow, for no known reason, and Fe(CO)4 with H2, which changes spin, 20,000 times too fast. Its 20 activation energies are off by 7 kJ/mol (42%), which missed. In that order CCSD(T), which lacks that Ti case, is off by 6%, 16%, elevenfold, eightfold and 21%. Four more cases have no calculated rate. Nearly all the rates are of silanes and germanes, and none is of Mo, W, Ru, Rh or Ir, nor of an exchange between centres, a silylation, an addition to an oxo or a transfer of O.", "In 47 random cases with a rate, most of them small, a separate search from other random starts gave one over ten times higher in 1 (2%), by 300,000 times, and over ten times lower in 2.", "DFT refines only the potential's lowest saddle for a stage, unless that fails. ", "No site's model was checked against a measurement on a surface. So a small difference between two sites may be chance."], "molecules": {"Hf(CH3)2Cp2": {"spin": "singlet", "reacting_bonds": ["Hf–C 2.50 Å, order 0.35; summed over that group's 5 donor atoms, 1.67"], "charges_e": ["Hf +0.53"], "dipole_D": 1.9, "symmetry_number": 2}, "Si(OH)(CH3)(OSiH3)2": {"spin": "singlet", "reacting_bonds": ["H–O 0.96 Å, order 0.93"], "dipole_D": 0.54, "symmetry_number": 1}, "Hf(OSi(CH3)(OSiH3)2)(CH3)2Cp": {"spin": "singlet", "reacting_bonds": ["Hf–O 1.96 Å, order 0.93"], "charges_e": ["Hf +0.69"], "dipole_D": 0.93, "symmetry_number": 1}, "CpH": {"spin": "singlet", "reacting_bonds": ["H–C 1.11 Å, order 0.92"], "dipole_D": 0.49, "symmetry_number": 2}}, "reaction_enthalpy_at_298_K_kJ_mol": {"ωB97M-V": -16.2, "PW6B95-D3(BJ)": -11.3, "PBE0-D3(BJ)": -15.5, "r²SCAN-D4": -21.1, "range": "9.8 kJ/mol, 61% of their mean size", "signs": "agree"}, "of_which_zero_point_kJ_mol": -6.2, "reaction_entropy_at_298_K_J_mol_K": -1.1, "ωB97M-V_reaction_free_energy_at_1_bar_kJ_mol": {"100 °C": -15.1, "200 °C": -13.8, "300 °C": -12.3, "400 °C": -10.6}, "paths": [{"whole_spin": "singlet", "tries": 224, "path": "The lowest found. A lower one may exist.", "stages": [{"saddle_between": "the reactants' complex and the products' complex, by descents on the potential, whose saddle is like this one", "imaginary_mode_cm-1": "1274i", "enthalpy_over_the_free_reactants_at_298_K_kJ_mol": {"ωB97M-V": 55.9, "PW6B95-D3(BJ)": 60.0, "PBE0-D3(BJ)": 47.4, "r²SCAN-D4": 40.7, "range": "19.3 kJ/mol, 38% of their mean size", "signs": "agree"}, "of_which_zero_point_kJ_mol": -10.8, "entropy_at_298_K_J_mol_K": -210.8, "parting": ["Hf–C 2.66 Å, order 0.34; summed over that group's 5 donor atoms, 0.62", "H–O 1.23 Å, order 0.35"], "forming": ["Hf–O 2.12 Å, order 0.51", "H–C 1.41 Å, order 0.50"], "charge_on_the_first_reactants_atoms_e": 0.04, "structure_Å": "Hf 0.00 0.00 0.00; C -0.68 -2.13 0.21; H 0.00 -2.73 0.83; H -0.84 -2.69 -0.73; H -1.65 -2.10 0.74; C 0.18 0.00 2.24; H -0.84 -0.09 2.66; H 0.65 0.87 2.72; H 0.73 -0.90 2.58; C 1.58 0.68 -1.81; H 1.18 1.30 -2.61; C 2.15 1.14 -0.60; H 2.28 2.18 -0.31; C 2.51 0.01 0.18; H 2.96 0.03 1.17; C 2.15 -1.15 -0.55; H 2.27 -2.18 -0.23; C 1.58 -0.74 -1.79; H 1.18 -1.39 -2.56; C -2.73 2.50 -0.34; H -3.82 2.51 -0.35; C -1.92 2.21 0.81; H -2.28 1.75 1.74; C -0.60 2.54 0.50; H 0.24 2.50 1.20; C -0.58 3.16 -0.80; H 0.31 3.55 -1.31; C -1.87 3.18 -1.29; H -2.18 3.55 -2.27; C -3.14 0.67 -3.65; H -2.33 1.28 -4.07; H -3.86 1.35 -3.15; H -3.66 0.17 -4.47; Si -2.47 -0.56 -2.45; O -1.73 0.23 -1.21; H -2.31 1.26 -0.86; O -1.40 -1.53 -3.18; Si -1.25 -3.13 -3.54; H -1.63 -3.35 -4.95; H -2.11 -3.96 -2.66; H 0.17 -3.51 -3.35; O -3.68 -1.47 -1.84; Si -4.39 -1.85 -0.42; H -3.97 -0.89 0.64; H -4.03 -3.23 -0.02; H -5.86 -1.75 -0.59"}], "lowest_complexes_found": [{"what": "the reactants' complex", "enthalpy_over_the_free_reactants_at_298_K_kJ_mol": {"ωB97M-V": -27.9, "PW6B95-D3(BJ)": -30.7, "PBE0-D3(BJ)": -28.2, "r²SCAN-D4": -25.0, "range": "5.7 kJ/mol, 20% of their mean size", "signs": "agree"}, "entropy_at_298_K_J_mol_K": -195.7, "parting": ["Hf–C 2.49 Å, order 0.38; summed over that group's 5 donor atoms, 1.77", "H–O 0.97 Å, order 0.86"], "forming": ["Hf–O 3.69 Å, order 0.06", "H–C 2.96 Å, order 0.00"], "charge_on_the_first_reactants_atoms_e": 0.04}]}], "rates": {"°C": [100, 200, 300, 400], "log10_rate_constant_cm3_per_molecule_and_s": {"ωB97M-V": [-24.8, -23.3, -22.2, -21.5], "PW6B95-D3(BJ)": [-25.4, -23.8, -22.6, -21.8], "PBE0-D3(BJ)": [-23.7, -22.4, -21.5, -20.8], "r²SCAN-D4": [-22.7, -21.6, -20.9, -20.3], "range": [2.7, 2.2, 1.7, 1.5]}, "ωB97M-V_log10_chance_per_collision": [-15.2, -13.7, -12.7, -11.9], "ωB97M-V_limited_at_300_°C_by": "a saddle", "ωB97M-V_tunnelling_factor_at_the_highest_saddle": [3.3, 2.0, 1.6, 1.4]}, "doubts": ["Some of these results are doubtful; see the notes after them."], "notes_on_the_results": {"doubts": ["On the potential the singlet saddle's descent towards the reactants stops in a strained form, about 38 kJ/mol over them. The way between the two wasn't sought, so the barrier may be higher."]}, "run_times": ["search over shapes, conformers and spins, with the learned potential OrbMol-v2, 2 runs (29 to 35 atoms): 193 to 198 s each on 16 vCPUs (AMD EPYC, Intel Xeon).", "ωB97X-D3(BJ) relaxations and vibrations, and single points in four functionals, in PySCF, 2 runs (17 to 29 atoms): 1,464 to 4,411 s each on 8 vCPUs (AMD EPYC).", "search over shapes, conformers and spins, with the learned potential OrbMol-v2, 2 runs (11 to 17 atoms): 20 to 109 s each on 4 vCPUs (AMD EPYC).", "ωB97X-D3(BJ) relaxations and vibrations, and single points in four functionals, in PySCF (35 atoms): 5,395 s on 32 vCPUs (AMD EPYC).", "ωB97X-D3(BJ) relaxations and vibrations, and single points in four functionals, in PySCF (11 atoms): 154 s on 4 vCPUs (AMD EPYC).", "search for a reaction's path, with the learned potential OrbMol-v2 (46 atoms): 4,152 s on 16 vCPUs (AMD EPYC).", "ωB97X-D3(BJ) saddle search and vibrations, and single points in four functionals, in PySCF (46 atoms): 12,417 s on 32 vCPUs (AMD EPYC).", "ωB97X-D3(BJ) relaxation of a complex, its vibrations, and single points in four functionals, in PySCF (46 atoms): 15,308 s on 32 vCPUs (AMD EPYC).", "search for a reaction's path, with the learned potential OrbMol-v2 (46 atoms): 3,020 s on 32 vCPUs (AMD EPYC)."]}